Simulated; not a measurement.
{"series": "Adsorption of SF6 on H-ended Si", "what_changes": "the face", "about": "These values are gathered from the members' own records, and the series may have further members that aren't given here. A pair of members is compared in the methods that have both. The methods disagree on it if two put it in opposite orders, each by more than any stated margin, and it's otherwise too close to tell if one is within that margin. Signs are counted likewise. A percentage is null where the mean size is within the margin. Agreement between methods doesn't show that they're right.", "quantities": [{"quantity": "adsorption energy, in eV", "methods_and_checks": ["Plane-wave PAW DFT, with one adsorbate in a periodic slab's cell. A learned potential proposed the poses, r²SCAN+rVV10 relaxed the best, and the other functionals took its lowest structure, which they relaxed again on metals and left as it was elsewhere, so another form may be lower in them. Each value is for the lowest structure found in which the adsorbate stays whole, counted from the clean slab and the free adsorbate, and is negative for binding. A member that reacted in every start, or in effect in its lowest structure, is missing. Reactions weren't searched for and no barrier was calculated, so a member with no remark on a lower product may be only metastable too. Members can also differ in their cell, as each one's coverage shows, and unlike surfaces in their slab's thickness and in how fully they're ended."], "members": [{"member": "Si(100)-(2×1), with one H on each dimer atom", "note": "0.8 per nm²; no bond to the surface; the search also met a lower product of a reaction, at -3.63 eV in r²SCAN+rVV10; its class is unchecked against measurements", "r²SCAN+rVV10": -0.23, "rev-vdW-DF2": -0.19, "RPBE-D3": -0.17, "HSE06-D3": -0.23, "ωB97M-V": -0.25}, {"member": "Si(110), with one H on each top Si atom", "note": "0.8 per nm²; no bond to the surface; its class is unchecked against measurements", "r²SCAN+rVV10": -0.18, "rev-vdW-DF2": -0.15, "RPBE-D3": -0.14, "HSE06-D3": -0.18, "ωB97M-V": -0.19}, {"member": "Si(111), with one H on each top Si atom", "note": "0.9 per nm²; no bond to the surface; its class is unchecked against measurements", "r²SCAN+rVV10": -0.17, "rev-vdW-DF2": -0.15, "RPBE-D3": -0.15, "HSE06-D3": -0.18, "ωB97M-V": -0.18}], "agreement": {"margin": 0.05, "all methods": {"on_each_member's_sign": {"agree": 3, "disagree": 0}, "on_each_pair's_order": {"agree": 0, "disagree": 0, "too_close_to_tell": 3}}, "rev-vdW-DF2 against r²SCAN+rVV10": {"on_each_member's_sign": {"agree": 3, "disagree": 0}, "on_each_pair's_order": {"agree": 0, "disagree": 0, "too_close_to_tell": 3}, "mean_difference": 0.03, "mean_absolute_difference_as_percent_of_the_mean_size": 15.5, "mean_absolute_difference_in_changes_between_members_as_percent_of_their_mean_size": null}, "RPBE-D3 against r²SCAN+rVV10": {"on_each_member's_sign": {"agree": 3, "disagree": 0}, "on_each_pair's_order": {"agree": 0, "disagree": 0, "too_close_to_tell": 3}, "mean_difference": 0.04, "mean_absolute_difference_as_percent_of_the_mean_size": 20.7, "mean_absolute_difference_in_changes_between_members_as_percent_of_their_mean_size": null}, "HSE06-D3 against r²SCAN+rVV10": {"on_each_member's_sign": {"agree": 3, "disagree": 0}, "on_each_pair's_order": {"agree": 0, "disagree": 0, "too_close_to_tell": 3}, "mean_difference": -0.00333, "mean_absolute_difference_as_percent_of_the_mean_size": 1.7, "mean_absolute_difference_in_changes_between_members_as_percent_of_their_mean_size": null}, "ωB97M-V against r²SCAN+rVV10": {"on_each_member's_sign": {"agree": 3, "disagree": 0}, "on_each_pair's_order": {"agree": 1, "disagree": 0, "too_close_to_tell": 2}, "mean_difference": -0.0133, "mean_absolute_difference_as_percent_of_the_mean_size": 6.9, "mean_absolute_difference_in_changes_between_members_as_percent_of_their_mean_size": null}}}]}